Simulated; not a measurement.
{"formula": "Ba3Sr2Ti5O15", "space_group": "C2/m", "property": "relaxed structure and ground state", "method": {"name": "MS2", "program": "VASP 6.6.1", "in_general": "The crystal is relaxed with density functional theory in VASP, a plane-wave PAW code, using MS2, a meta-GGA functional, with spin. DFT starts from a learned potential's guess (PET-MAD or PET-OMat) where that lies near the starting structure, and from the starting structure too where the guess goes far. A few collinear magnetic orders are tried wherever a moment survives, and the relaxation keeps the starting symmetry unless such an order lowers it. All this is at 0 K, for perfectly ordered crystals, without zero-point energy, spin–orbit coupling, a Hubbard U or long-range dispersion forces. VASP gives the energies, forces and stresses, and our own optimiser moves the atoms and the cell, with the stress corrected for the finite cutoff. In our tests, runs on one structure settled in states up to 0.17 eV per atom apart, and volumes were up to 8% too small.", "caveats": ["The real crystal has Ba and Sr at random. This is an ordered model of it, in a supercell of five formula units, which isn't cubic."]}, "values": {"volume_Å3_per_atom": 12.37, "density_g_per_cm3": 5.73, "formation_energy_eV_per_atom": -3.262, "band_gap_eV": 2.13, "least_direct_gap_eV": 2.25, "magnetic_order": "none"}, "structure": {"cell": {"a": 16.769, "b": 5.595, "c": 6.851, "beta": 105.8}, "sites": [["Ba", "2a", 0, 0, 0], ["Ba", "4i", 0.4001, 0, 0.6014], ["Sr", "4i", 0.1998, 0, 0.8005], ["Ti", "2c", 0, 0, 0.5], ["Ti", "4i", 0.201, 0, 0.2998], ["Ti", "4i", 0.398, 0, 0.0996], ["O", "2b", 0, 0.5, 0], ["O", "4f", 0.25, 0.25, 0.5], ["O", "4i", 0.1006, 0, 0.3999], ["O", "4i", 0.2994, 0, 0.1987], ["O", "8j", 0.0522, 0.2476, 0.7003], ["O", "8j", 0.1531, 0.2504, 0.0973]], "relaxed_in": "MS2", "starting_structure": "a guess, made by putting Sr on some of the Ba sites of a supercell of BaTiO3", "before_relaxation": {"space_group": "C2/m", "cell": {"a": 16.793, "b": 5.598, "c": 6.856, "beta": 105.79}, "sites": [["Ba", "2a", 0, 0, 0], ["Ba", "4i", 0.4, 0, 0.6], ["Sr", "4i", 0.2, 0, 0.8], ["Ti", "2c", 0, 0, 0.5], ["Ti", "4i", 0.2, 0, 0.3], ["Ti", "4i", 0.4, 0, 0.1], ["O", "2b", 0, 0.5, 0], ["O", "4f", 0.25, 0.25, 0.5], ["O", "4i", 0.1, 0, 0.4], ["O", "4i", 0.3, 0, 0.2], ["O", "8j", 0.05, 0.25, 0.7], ["O", "8j", 0.15, 0.25, 0.1]]}}, "notes_on_the_results": {"notes": ["Relaxed Ba₃Sr₂Ti₅O₁₅: space group C2/m, 25 atoms in the primitive cell, 12.37 Å³ per atom, 5.73 g/cm³", "Neighbours: Ba1 and Ba2 have 12 O at 2.79 to 2.84 Å [BaO₁₂ cuboctahedron]. Sr has 12 O at 2.75 to 2.80 Å [SrO₁₂ cuboctahedron]. Ti1, Ti2 and Ti3 have 6 O at 1.95 to 2.01 Å [TiO₆ octahedron]. O1 has 2 Ti at 2.01 Å (180° apart) and 4 Ba (2 at 2.79 and 2 at 2.80 Å). O2 and O6 have 2 Ti at 1.97 to 1.98 Å (178 to 180° apart), 2 Ba at 2.80 to 2.84 Å and 2 Sr at 2.75 to 2.80 Å. O3 and O5 have 2 Ti at 1.98 to 1.99 Å (179 to 180° apart), 1 Sr at 2.76 to 2.80 Å and 3 Ba at 2.79 to 2.83 Å. O4 has 2 Ti at 1.95 Å (180° apart), 3 Sr (1 at 2.78 and 2 at 2.80 Å) and 1 Ba at 2.82 Å. The shortest Sr–Ti distance is 3.40 Å, Ba–Ti 3.41 Å, Ti–Ti 3.91 Å, Ba–Sr 3.95 Å, Ba–Ba 3.95 Å and Sr–Sr 3.95 Å.", "Formation energy: −3.262 eV per atom, from bcc Ba (space group Im-3m), fcc Sr (space group Fm-3m), hcp Ti (space group P6_3/mmc) and O₂ molecules.", "Magnetism: no moments survive from a start with parallel spins.", "Band gap (MS2): 2.13 eV, indirect, from the zone-boundary point k = (1, 0, −0.5) to Γ. The least direct gap is 2.25 eV, at a point near k = (0.1, 0.06, 0.11). Here k is in the reciprocal axes of the conventional cell."]}, "run_times": {"this_calculation": ["The learned potential PET-MAD, first guess at the structure, which DFT may not use (25 atoms): 16 s on 4 vCPUs (AMD EPYC).", "VASP, MS2 single point (25 atoms, 16 k-points, spin-polarised, light settings): 8.4 min on 4 vCPUs (Intel Xeon).", "VASP, MS2 single point (25 atoms, 72 k-points): 7.2 min on 16 vCPUs (AMD EPYC).", "The learned potential PET-OMat, finite-difference Hessian to precondition DFT's relaxation (25 atoms): 10 s on 4 vCPUs (AMD EPYC).", "VASP, MS2 relaxation (25 atoms, 16 k-points, 3 steps): 7.0 min on 16 vCPUs (AMD EPYC).", "VASP, MS2 single point with band energies (25 atoms, 36 k-points, bands at 192 k-points): 45 min on 16 vCPUs (AMD EPYC).", "Together these used 16 vCPU-hours."]}}